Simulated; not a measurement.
{"property": "segregation of a dopant, solute or vacancy to a planar fault", "host": "SiC", "host_structure": "4H", "fault": "double Shockley stacking fault (6,2) on (0 0 0 1)", "guest": "interstitial Li, at a charge of +1", "series": ["Interstitials at the double Shockley stacking fault (6,2) on (0 0 0 1) in 4H-SiC"], "definition": "A segregation energy is that of the cell with the guest at a site, less that with it at the reference, 14.8 Å from the fault's middle. A negative one means that the fault binds the guest. The fault's numbers are Zhdanov's, counted towards the Si face. The cell has a uniform background of opposite charge, and no free carriers. The record is for this charge alone, which needn't be the stable one. The fault is polar: in r²SCAN an electron's potential energy steps by −0.258 eV across it, as the height rises towards the cation face. So a positive guest lies 0.258 eV higher anywhere above the fault, until free carriers screen the step. Its energies are shifted to count from the crystal on the other side, with the repeated cell's own field taken out. Every method takes r²SCAN's step, so they agree more than they otherwise would. ", "method": "r²SCAN in VASP 6.6.1, with plane waves and PAW, in a fixed periodic cell of 288 sites, in which the faults lie 30 Å apart and the guest 10.7 Å from its images. The learned potential PET-MAD, which knows no charge, relaxed 37 starts, in the empty spheres and bonds near the fault and far from it. r²SCAN relaxed every atom from 28 starts, among them the potential's lowest forms, shaken and without symmetry. It took the PAW files C, Si and Li_sv, and our own optimiser moved the atoms. Any Bader charges are critic2's, on VASP's grid, and any moments are within the PAW spheres. The plane waves had a cutoff of 520 eV, with Gaussian smearing of 0.01 eV, and energies are taken to zero width. The k-mesh was 2×2×1, shifted off Γ. Each final structure was run with and without spin, unless it had closed shells and a gap of over 0.4 eV, and the lower state kept. HSE06 and PBEsol repeated the main sites as single points on r²SCAN's structures, at 520 and 520 eV. The structures were scaled by 1.001 for PBEsol, which brings the pure host to that functional's own volume. HSE06 began from r²SCAN's spin, at the one k-point (¼, ¼, ¼) and with a coarser grid for the orbitals, and its energies add r²SCAN's change from those to its own mesh and grid. There is no spin–orbit coupling, and no vibration or temperature. Neighbours are listed out to 2.30 Å, or to 1.22 times the nearest one's distance if that is more. The clean fault's and the perfect crystal's values are from smaller cells, with their own meshes and cutoffs. VASP's warning BRMIX is harmless where it comes from starting a charged cell with neutral atoms' densities.", "known_errors": "No segregation energy has been checked against a measurement. Wider or longer cells moved ten guests' energies by 0.003 eV (3%) on average, and at most by 0.019. A search with about three times the starts, and harder shakes, changed one of 32 cases drawn at random by over 0.01 eV: an interstitial H, by 0.08. None of those guests had a lone pair. Any checks and tests that are quoted were made in another program, our DFT code, on like cells. On 33 cases in semiconductors, the two programs' segregation energies differed on average by 0.005 eV (2%) in r²SCAN and 0.004 (2%) in HSE06, and at most by 0.04 of 1.5 eV.", "segregation_energy_on_the_lowest_site_found_near_the_fault's_middle_eV": {"r2SCAN": 0.013, "HSE06": 0.009, "PBEsol": 0.013}, "agreement": "A method is within 0.01 of zero, so the sign is unsure. They span 0.004, or 34% of their mean size.", "sites": [{"height_ang": 0.31, "segregation_energy_eV": {"r2SCAN": 0.135}, "r2SCAN": {"neighbours_ang": "4 C at 1.890, 5 Si at 2.263, 1 Si at 2.266", "bader_charge_e": 0.8, "gap_on_a_mesh_that_misses_the_band_edges_eV": 1.92}}, {"height_ang": -0.31, "segregation_energy_eV": {"r2SCAN": 1.53}, "r2SCAN": {"neighbours_ang": "4 Si at 2.037, 3 C at 2.158, 3 C at 2.164", "bader_charge_e": 0.8, "gap_on_a_mesh_that_misses_the_band_edges_eV": 1.93}}, {"height_ang": 2.2, "segregation_energy_eV": {"r2SCAN": 1.595}, "r2SCAN": {"neighbours_ang": "3 Si at 2.036, 1 Si at 2.039, 2 C at 2.157, 3 C at 2.162, 1 C at 2.168", "bader_charge_e": 0.8, "gap_on_a_mesh_that_misses_the_band_edges_eV": 1.9}}, {"height_ang": -2.21, "segregation_energy_eV": {"r2SCAN": 0.07, "HSE06": 0.067, "PBEsol": 0.068}, "r2SCAN": {"neighbours_ang": "4 C at 1.890, 5 Si at 2.263, 1 Si at 2.267", "bader_charge_e": 0.8, "gap_on_a_mesh_that_misses_the_band_edges_eV": 1.98}}, {"height_ang": 2.82, "segregation_energy_eV": {"r2SCAN": 0.2}, "r2SCAN": {"neighbours_ang": "4 C at 1.891, 6 Si at 2.263", "bader_charge_e": 0.8, "gap_on_a_mesh_that_misses_the_band_edges_eV": 1.9}}, {"height_ang": -2.83, "segregation_energy_eV": {"r2SCAN": 1.466}, "r2SCAN": {"neighbours_ang": "3 Si at 2.036, 1 Si at 2.041, 3 C at 2.157, 3 C at 2.166", "bader_charge_e": 0.8, "gap_on_a_mesh_that_misses_the_band_edges_eV": 2.01}}, {"height_ang": -4.72, "segregation_energy_eV": {"r2SCAN": 0.013, "HSE06": 0.009, "PBEsol": 0.013}, "r2SCAN": {"neighbours_ang": "4 C at 1.890, 6 Si at 2.263", "bader_charge_e": 0.8, "gap_on_a_mesh_that_misses_the_band_edges_eV": 2.1}}, {"height_ang": 4.72, "segregation_energy_eV": {"r2SCAN": 1.646}, "r2SCAN": {"neighbours_ang": "1 Si at 2.032, 2 Si at 2.038, 1 Si at 2.043, 1 C at 2.149, 2 C at 2.157, 2 C at 2.164, 1 C at 2.172", "bader_charge_e": 0.8, "gap_on_a_mesh_that_misses_the_band_edges_eV": 1.93}}, {"height_ang": -12.43, "segregation_energy_eV": {"r2SCAN": 0.186}, "r2SCAN": {"neighbours_ang": "3 C at 1.946, 3 Si at 2.195, 3 Si at 2.343", "bader_charge_e": 0.8, "gap_on_a_mesh_that_misses_the_band_edges_eV": 2.41}}, {"height_ang": 12.73, "segregation_energy_eV": {"r2SCAN": 0.444}, "r2SCAN": {"neighbours_ang": "2 C at 1.945, 1 C at 1.949, 2 Si at 2.193, 1 Si at 2.198, 2 Si at 2.342, 1 Si at 2.347", "bader_charge_e": 0.8, "gap_on_a_mesh_that_misses_the_band_edges_eV": 2.3}}, {"height_ang": -14.79, "role": "the reference", "stands_at_eV": 0.0, "r2SCAN": {"neighbours_ang": "4 C at 1.890, 6 Si at 2.264", "bader_charge_e": 0.8, "gap_on_a_mesh_that_misses_the_band_edges_eV": 2.38}}, {"height_ang": 14.79, "segregation_energy_eV": {"r2SCAN": 1.645}, "r2SCAN": {"neighbours_ang": "4 Si at 2.038, 3 C at 2.156, 3 C at 2.162", "bader_charge_e": 0.8, "gap_on_a_mesh_that_misses_the_band_edges_eV": 2.37}}], "clean_fault_r2SCAN": {"energy_mJ_per_m2": -1.0, "expansion_along_the_normal_ang": -0.014, "volume_for_each_site_ang3": 10.31}, "perfect_crystal_r2SCAN": {"space_group": "P6_3mc (186)", "unstrained_cell_to_which_the_indices_refer": {"a_ang": 3.076, "b_ang": 3.076, "c_ang": 10.071, "alpha": 90.0, "beta": 90.0, "gamma": 120.0}, "bulk_modulus_at_fixed_shape_and_sites_GPa": 228, "unstrained_gap_on_its_own_denser_mesh_eV": 2.61}, "structures_r2SCAN": {"about": "The atoms are those nearest the guest, in Å from it, with z along the fault's normal.", "cell_ang": [[9.228, -5.328, 0.0], [0.0, 10.655, 0.0], [-1.538, 0.888, 30.199]], "at_a_height_of_-4.72_ang": ["Li 0.000 0.000 0.000", "C -1.541 0.889 0.631", "C 0.000 -0.001 -1.890", "C 1.543 0.889 0.631", "C 0.001 -1.782 0.631", "Si 0.001 1.844 1.311", "Si -1.597 0.921 -1.312", "Si -1.596 -0.923 1.311", "Si 1.597 0.921 -1.311", "Si 1.599 -0.924 1.311", "Si 0.000 -1.845 -1.311"], "at_the_reference": ["Li 0.000 0.000 0.000", "C -1.543 0.888 0.629", "C 1.543 0.888 0.629", "C 0.000 -1.784 0.628", "C 0.001 -0.003 -1.892", "Si -1.597 0.919 -1.314", "Si 0.000 1.842 1.315", "Si 1.598 0.919 -1.313", "Si -1.597 -0.925 1.314", "Si 0.001 -1.847 -1.313", "Si 1.598 -0.925 1.314"]}, "run_times": ["r²SCAN relaxation of the perfect crystal, in VASP (8 atoms): 614 s on 16 vCPUs (AMD EPYC).", "r²SCAN relaxation of a fault, with single points of it and of the perfect crystal, in VASP, 2 runs (24 to 40 atoms): 540 to 1,242 s each on 32 vCPUs (AMD EPYC).", "a search of a guest's sites and forms on the learned potential PET-MAD (288 atoms): 418 s on 16 vCPUs (AMD EPYC).", "r²SCAN runs of the wide cell without a guest, in VASP, 2 runs (288 atoms): 914 to 5,371 s each on 32 vCPUs (AMD EPYC, Intel Xeon).", "r²SCAN relaxation and single point of a guest at one site, in VASP, 28 runs (289 atoms): 3,649 to 12,560 s each on 32 vCPUs (AMD EPYC, Intel Xeon).", "HSE06 single points on r²SCAN's structures, in VASP, 3 runs (289 atoms): 2,738 to 4,666 s each on 32 vCPUs (AMD EPYC).", "PBEsol search for the perfect crystal's volume, in VASP (8 atoms): 41 s on 16 vCPUs (AMD EPYC).", "PBEsol single points on r²SCAN's structures, in VASP, 3 runs (289 atoms): 409 to 439 s each on 32 vCPUs (AMD EPYC, Intel Xeon)."]}